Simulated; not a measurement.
{"material": "I4/mmm WSi₂(001) on P-4m2 HgCdTe₂(001) [zincblende (100)]", "family": "metals on semiconductors and insulators", "design": {"substrate": "HgCdTe2", "film": "WSi2", "fit": 1}, "method": "One abrupt interface between two stoichiometric slabs in vacuum, at 0 K, with the film strained to the substrate. Indices are on the axes of each space group's standard setting. Each crystal was relaxed beforehand in r²SCAN+rVV10 in VASP. The learned potential PET-MAD ranked its faces and endings, and with D3 chose the arrangement, and but for magnetic metals and some other magnets set the film's thinning and inner displacements and each slab's far face, which DFT holds as they are. r²SCAN+rVV10 in our DFT code (PAW, 480 eV, dipole correction) relaxed up to 6 Å on each side of the interface, and the same atoms of each slab alone, for up to three pairs of endings. The values are those of the pair with the highest work of separation less the cost of its two cuts, which is the potential's less what the bare slabs gain in DFT. Band edges are those of the unstrained bulk crystals in HSE06, plus any spin–orbit shift from r²SCAN in VASP, lined up by the atoms' potentials in each slab's middle, and followed to the interface along any field there.", "check_against_measurements": {"summary": "The barriers were compared with published measurements on 249 pairs, whatever face was measured and with a pair's two barriers related by its measured gap, and were 0.45 eV off for electrons and 0.53 for holes (root mean square), with the largest misses on wide gaps. Their differences between two substrates under one metal beat predicting none, though for electrons only narrowly without the gaps of over 5 eV, but those between two metals on one substrate didn't: they were 0.44 eV off against 0.38, though 70% of those measured at 0.2 eV or more had the right sign. The works were compared with those of 62 pairs, mostly from liquid drops on ceramics or glass and then raised by 28% (the median by which the solid metals' calculated surface energies exceed their liquids' measured surface tensions), and were 0.76 J/m² too high on average, most of all on nitrides, SiC and diamond, and their differences were worse than predicting none (1.04 against 0.54 J/m²). The dipole is unchecked. Where two metals' barriers were calculated to differ by 0.65 eV or more, the measured difference was typically a third of that, so a ranking of metals is the calculation's, and may not hold in real contacts. The 25 electron barriers that were calculated at 0.6 eV or less, with 1.5 eV or more for holes, were 0.5 eV too low on average. About a fifth of the library was added after this comparison: most of its magnets, ordered alloys and semimetals, every crystal of over 24 atoms, and those with Pr, Nd or a noble gas. Eleven electron barriers with those metals, seven of them Cr's, were then 0.77 eV off, or 0.43 without Cr on BN, which was 2.2 eV too low. Three more were stopped unfinished.", "properties": {"electron barrier": {"bar": "missed, with an error in a change of substrate of 0.63 eV, against a bar of 0.40 and 1.31 for predicting no change", "least_change_taken_as_resolved": "0.65 eV"}, "hole barrier": {"bar": "missed, with an error in a change of substrate of 0.80 eV, against a bar of 0.40 and 1.71 for predicting no change", "least_change_taken_as_resolved": "0.8 eV"}}, "failed": {"a barrier's change between two metals on one substrate": "an error of 0.44 eV, against a bar of 0.40 and 0.38 for predicting no change", "work of separation": "an error in a change of 1.04 J/m², against a bar of 0.45 and 0.54 for predicting no change"}}, "warnings": ["Spin–orbit coupling may close or invert HgCdTe₂'s gap, which these edges don't allow for, so they may be out by a few tenths of an eV.", "Under this face, HgCdTe₂'s ordered cell has planes with unlike shares of Hg and Cd, where a random alloy's are alike. So its bare levels and the values belong to this ordering and ending, and needn't be the alloy's.", "HgCdTe₂ is a small ordered cell, which stands for a crystal whose mixed atoms are usually disordered. Its gap and band edges may differ from a random one's by a few tenths of an eV.", "Nothing tests how far the two crystals would react in time, or whether this interface could be grown. Other faces, endings or oxygen contents can give very different values."], "caution": "Some of these results are doubtful; see the notes after them.", "substrate": {"formula": "HgCdTe2", "space_group": "P-4m2", "lattice_lengths_A": [4.609, 4.609, 6.555], "face": "(001)", "cells_in_the_ending": 2, "outer_planes_before_relaxing": "Hg, Te₂ at 1.6 Å", "on_the_relaxed_bare_face": "each element's outermost atom lies at a depth of 0.0 Å for Hg, 0.1 Å for Te and 1.8 Å for Cd", "hse06_gap_eV": 0.43, "r2scan_rvv10_gap_without_spin_orbit_coupling_eV": 0.29, "spin_orbit_coupling_included": true, "bare_ionisation_energy_eV": 5.07, "bare_electron_affinity_eV": 4.64}, "film": {"formula": "WSi2", "space_group": "I4/mmm", "lattice_lengths_A": [3.204, 3.204, 7.795], "face": "(001)", "cells_in_the_ending": 1, "outer_planes_before_relaxing": "Si, W at 1.3 Å, Si at 2.6 Å", "on_the_relaxed_bare_face": "each element's outermost atom lies at a depth of 0.0 Å for Si and 1.2 Å for W", "note": "The lattice lengths are the unstrained crystal's, and the bare levels the strained film's.", "bare_work_function_eV": 4.58}, "fit": "4 cells of WSi₂(001) on 2 of HgCdTe₂(001), with [010] along [110], in 42.5 Å² and 68 atoms; the film is strained by +1.7% and +1.7% in the plane and −0.5% along its normal", "values": {"electron_barrier_eV": -0.37, "hole_barrier_eV": 0.8, "work_of_separation_J_per_m2": 0.88, "shortest_distance_across_A": 2.5, "interface_dipole_eV": 0.31}, "standard_errors": {"electron_barrier_eV": 0.37, "hole_barrier_eV": 0.37, "interface_dipole_eV": 0.37}, "definitions": {"electron_barrier_eV": "The substrate's conduction edge less the Fermi level.", "hole_barrier_eV": "The Fermi level less the substrate's valence edge.", "work_of_separation_J_per_m2": "The energy to part the interface into two relaxed slabs, with the film still strained.", "shortest_distance_across_A": "The shortest distance between an atom of the substrate and one of the film.", "interface_dipole_eV": "How far joining raises the film's levels against the substrate's, from where a common vacuum level puts them.", "standard_errors": "Rough allowances for tied endings, a field in a slab, charge in r²SCAN's bands or a semimetal's gap on the k-mesh. They aren't statistical, and leave out the method's own error."}, "search": ["the learned potential PET-MAD, with D3's dispersion, relaxed 32 placings, and has a work of separation of 0.96 J/m² for this one", "HgCdTe₂(001) is made neutral by a partly filled outer plane, and ends, before relaxing and in 2 cells of its face, in Hg, Te₂ at 1.6 Å", "WSi₂ ends, before relaxing and in one cell of its face, in Si, W at 1.3 Å, Si at 2.6 Å", "HgCdTe₂'s indices are on its ordered cell's axes, and its (001) is the (100) face of its parent zincblende"], "other_endings": [], "bonding": "shortest distance across 2.50 Å (Si–Hg, the film's atom first); contacts within 1.17 times their covalent radii and 0.7 Å of both atoms' shortest: Si–Hg 2.4 per nm² at 2.50 Å, Si–Te 4.7 per nm² at 2.68 Å", "structure": {"cell_A": [[4.609, 4.609, 0.0], [-4.609, 4.609, 0.0], [0.0, 0.0, 50.4]], "symbols": "Hg Te Te Cd Cd Te Te Hg Hg Te Te Cd Cd Te Te Hg Hg Te Te Cd Cd Te Te Hg Hg Te Te Cd Cd Te Te Hg Si W Si Si W Si Si W Si Si W Si Si W Si Si W Si Si W Si Si W Si Si W Si Si W Si Si W Si Si W Si", "substrate_atoms": 32, "positions_from_the_learned_potential_A": [[0.0, 0.0, 7.25], [0.0, 6.58, 7.36], [-0.0, 2.63, 7.37], [-2.3, 6.91, 9.06], [2.3, 6.9, 9.06], [2.32, 4.6, 10.69], [-2.32, 4.6, 10.69], [0.0, 0.0, 12.34], [0.0, 4.61, 12.34], [-0.0, 6.91, 13.99], [0.0, 2.3, 13.99], [-2.3, 6.91, 15.62], [2.3, 6.91, 15.62], [2.3, 4.61, 17.25], [-2.3, 4.61, 17.25], [0.0, 0.0, 18.9], [0.0, 4.61, 18.9], [-0.0, 6.91, 20.54], [0.0, 2.3, 20.54], [-2.3, 6.91, 22.17], [2.3, 6.91, 22.17], [2.3, 4.61, 23.8], [-2.3, 4.61, 23.8], [0.0, 0.0, 25.45], [0.0, 4.61, 25.45], [0.02, 6.91, 27.15], [0.01, 2.31, 27.1], [2.27, 2.36, 28.73], [-2.23, 2.37, 28.75], [2.59, 4.62, 30.38], [-2.62, 4.63, 30.38], [-0.01, 5.72, 30.79], [-2.3, 4.54, 43.15], [0.0, 9.15, 41.92], [-2.3, 4.54, 40.66], [0.0, 9.15, 39.37], [-2.3, 4.55, 38.09], [0.0, 9.15, 36.81], [-2.3, 4.54, 35.53], [0.0, 9.16, 34.27], [-2.32, 4.54, 33.02], [0.0, 6.85, 43.15], [-2.3, 6.85, 41.92], [0.0, 6.85, 40.66], [-2.3, 6.85, 39.37], [0.0, 6.85, 38.09], [-2.3, 6.85, 36.8], [0.0, 6.84, 35.51], [-2.31, 6.85, 34.26], [0.0, 6.9, 33.0], [0.0, 2.24, 43.15], [2.31, 6.85, 41.92], [0.0, 2.24, 40.66], [2.31, 6.85, 39.37], [0.0, 2.24, 38.09], [2.31, 6.85, 36.8], [0.0, 2.25, 35.51], [2.31, 6.85, 34.26], [0.01, 2.22, 33.0], [2.31, 4.54, 43.15], [0.0, 4.55, 41.92], [2.31, 4.54, 40.66], [0.0, 4.54, 39.37], [2.31, 4.55, 38.09], [0.0, 4.54, 36.8], [2.31, 4.54, 35.53], [0.0, 4.54, 34.26], [2.33, 4.54, 33.02]], "relaxed_positions_A": [[0.0, 0.0, 7.25], [0.0, 6.58, 7.36], [-0.0, 2.63, 7.37], [-2.3, 6.91, 9.06], [2.3, 6.9, 9.06], [2.32, 4.6, 10.69], [-2.32, 4.6, 10.69], [0.0, 0.0, 12.34], [0.0, 4.61, 12.34], [0.0, 6.91, 13.99], [0.0, 2.3, 13.99], [-2.3, 6.91, 15.62], [2.3, 6.91, 15.62], [2.3, 4.61, 17.25], [-2.3, 4.61, 17.25], [0.0, 0.0, 18.9], [0.0, 4.61, 18.9], [0.0, 6.91, 20.54], [0.0, 2.3, 20.54], [-2.3, 6.91, 22.17], [2.3, 6.91, 22.17], [2.3, 4.61, 23.8], [-2.3, 4.61, 23.8], [0.0, 0.0, 25.45], [0.0, 4.61, 25.45], [0.02, 6.91, 27.12], [0.01, 2.32, 27.06], [2.25, 2.35, 28.73], [-2.21, 2.37, 28.76], [2.61, 4.61, 30.36], [-2.64, 4.62, 30.36], [-0.01, 5.92, 30.69], [-2.3, 4.53, 43.17], [0.0, 9.14, 41.94], [-2.3, 4.53, 40.68], [0.0, 9.14, 39.39], [-2.3, 4.53, 38.11], [0.0, 9.14, 36.81], [-2.3, 4.53, 35.53], [0.0, 9.12, 34.27], [-2.33, 4.53, 33.02], [0.0, 6.83, 43.17], [-2.3, 6.83, 41.94], [0.0, 6.83, 40.68], [-2.3, 6.83, 39.39], [0.0, 6.83, 38.11], [-2.3, 6.83, 36.81], [0.0, 6.83, 35.53], [-2.3, 6.84, 34.25], [0.0, 6.86, 33.01], [0.0, 2.22, 43.17], [2.31, 6.83, 41.94], [0.0, 2.22, 40.68], [2.31, 6.83, 39.39], [0.0, 2.23, 38.11], [2.31, 6.83, 36.81], [0.0, 2.23, 35.48], [2.3, 6.84, 34.25], [0.0, 2.22, 32.9], [2.31, 4.53, 43.17], [0.0, 4.53, 41.94], [2.31, 4.53, 40.68], [0.0, 4.53, 39.39], [2.31, 4.53, 38.11], [0.0, 4.53, 36.81], [2.3, 4.53, 35.53], [0.0, 4.54, 34.26], [2.33, 4.53, 33.02]], "largest_force_eV_per_A": 0.054}, "notes_on_the_results": {"known_limit": "Against measurements of liquid metals on crystals with a gap, this method's works of separation did worse than predicting no change. They are those of ideal, clean faces, and can be many times the measured ones, above all on diamond, SiC and nitrides. ", "warnings": ["HgCdTe₂'s bare levels, and so the dipole, are those of its partly filled plane, and may be far from a real surface's. So may the line-up, where the crystals hardly bond.", "The Fermi level has reached r²SCAN's own conduction band, whose carriers hold it back, so the barriers are less sure. The edges are read just behind the relaxed atoms.", "A negative barrier's size isn't reliable, since the edges were corrected after the charge had settled, and the k-mesh misses the band's extremum. It means that there is little or no barrier, and that the other is about the gap.", "The joined cell has rearranged, moving an atom of Hg in HgCdTe₂ by 1.9 Å, and another search could end elsewhere.", "Alone, the slab of HgCdTe₂ has rearranged, moving an atom of Hg by 1.5 Å. Its bare levels are that slab's, and the work is measured against it."]}, "run_times": ["structure search with the learned potential PET-MAD and D3 (68 atoms): 90 s on 16 vCPUs (AMD EPYC).", "r²SCAN+rVV10 potentials and edges of a bulk crystal in our DFT code (4 atoms): 4 s on 16 vCPUs (AMD EPYC).", "HSE06 band edges of a bulk crystal in our DFT code (4 atoms): 8 s on 16 vCPUs (AMD EPYC).", "r²SCAN+rVV10 relaxation of a slab in our DFT code, 3 runs (32 to 68 atoms): 63 to 224 s each on 16 vCPUs (AMD EPYC, Intel Xeon).", "r²SCAN+rVV10 single point of a slab in our DFT code, 3 runs (32 to 68 atoms): 92 to 227 s each on 16 vCPUs (Intel Xeon)."]}